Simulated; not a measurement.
{"property": "binding of a point defect to a dislocation", "host": "Zr", "host_structure": "hcp", "dislocation": "prismatic ⟨a⟩ edge dislocation", "burgers_vector": "1/3⟨11-20⟩, 3.18 Å long", "line": "[0001]", "glide_plane": "{1-100}", "defect": "Sb in place of Zr", "series": ["Substitutes for Zr, and its vacancy, at the prismatic ⟨a⟩ edge dislocation in Zr, by defect", "Sb in place of Zr at the dislocations of Zr, by dislocation", "Substitutional Sb at the prismatic ⟨a⟩ edge dislocation in hcp elements, by host"], "definition": "The defect's energy in the perfect crystal less that at its best place found at the core, each over the same cell without it, so that a positive value means attraction. The defect is defined by the atoms added and removed, and may take any shape.", "cell": "A periodic cell of 648 atoms, 10.2 Å long along the line, has two straight dislocations of opposite sign. Each lies 25 Å from the nearest other, and the cell was strained to cancel its mean normal stresses across the line, which leaves shear stresses of up to 0.1 GPa. Like dislocations repeat every 43 Å on a glide plane, which makes a split or spread core narrower than a lone one. One dislocation takes the defect.", "method": "Plane-wave PAW DFT in our DFT code, at 0 K, with no vibrations or spin–orbit coupling. Every run has a cutoff of 330 eV (the middle of its fade, and below the program's default for many elements) and Gaussian smearing of 0.25 eV. PBEsol relaxed the structures, at its own lattice. The values in r²SCAN and RPBE are single points on those, scaled to each one's own volume. Each supercell's energy follows our DFT code's search for lower electronic states, magnetic ones included. The reference is a perfect supercell of 256 atoms with the same length along the line. Forces are under 0.02 eV/Å, with the atoms over 13 Å across the line from the defect held, on a 1×1×2 k-mesh that is shifted by a quarter step. Half-shifted meshes of 2×2×6 and 3×3×6 in the two cells, run from the same moments with no new search, change PBEsol's binding by +0.02 eV, which is added to each method's value. They also decide between places within 0.08 eV.", "search": "At the core the learned potential PET-MAD made 47 relaxations, from unlike sites and from random leaps. DFT relaxed 4 structures: the lowest of those and some sites picked for their strain or bonding. The perfect crystal was searched likewise, with 1 in DFT.", "known_errors": "This kind of calculation narrowly missed its check against measurements. r²SCAN gave 9 of 13 bindings within a factor of 1.5 (median error 18%), while H in Al, N in Fe, O in Ta and Ag in Al were 36 to 70% too weak. Differences between like cases had 13 of 16 signs right, but a median error of 53%, where 50% was allowed. That covers only the hosts Al, Fe, Ni, Cu, Ag, Ta and W. In a test with embedded-atom potentials, this cell bound a vacancy 27% more strongly in Mg and 57% more strongly in Zr than a cell over twice as wide. In 5 DFT repeats, a line at least half as long again changed the binding by 0.015 eV (3%) on average. In 11 random cases, a search twice as wide and from another seed changed none by over 0.03 eV (3%). On nine bindings in Al, Cu, Mo and W, eight of them in smaller cells, r²SCAN in VASP differed by 0.012 eV (2%) on average, and by at most 0.035 eV (9%). On 27 in Al, Nb and Ta it differed by 0.029 eV (4%) on average, and most for Fe, whose moments differed too: by 0.12 eV (14%) in Ta, and by 0.23 eV in Nb, where our DFT code found no binding. In 58 tests of r²SCAN, PBEsol and RPBE on small cells, these settings gave forces within 0.5% of those at 600 eV with the default cores.", "binding_energy_eV": {"PBEsol": 0.35, "r²SCAN": 0.54, "RPBE": 0.51}, "agreement": "All find attraction. They span 0.19 eV, or 41% of their mean size.", "by_place": {"about": "PBEsol's binding at each unlike place that it relaxed, on the relaxations' mesh, plus the finer meshes' change of the best place's binding. So the other rows can be 0.1 eV off.", "columns": ["x from the core's middle (Å)", "y", "the clean site's volume (% over the crystal's)", "nearest atoms", "binding (eV)"], "rows": [[1.0, -1.4, -4.2, "11 Zr at 2.87–3.23 Å", 0.35], [4.0, -1.3, -3.3, "11 Zr at 2.89–3.24 Å", 0.24], [19.2, 3.0, 0.0, "12 Zr at 3.09–3.19 Å", 0.08, "between the dislocations"], [1.1, 1.5, 9.0, "13 Zr at 3.02–3.43 Å", -0.63]]}, "structures_in_PBEsol": {"about": "Of the main states. Atoms are given in Å from the guest, with z along the line, and at the core y normal to {1-100}. The crystal's nearest neighbours are 3.17 Å apart. A Löwdin charge depends on its basis, and suits only a comparison of the two places.", "clean_core": {"atoms_unlike_the_crystal's_by_common_neighbour_analysis_in_5.12_ang_of_line": {"other": 16}}, "at_the_core": {"ang_from_the_core's_middle": 1.7, "side": "the extra half-plane's (compressed)", "clean_site's_Voronoi_volume_percent_over_the_crystal's": -4.2, "nearest_atoms": "11 Zr at 2.87–3.23 Å", "ang_off_its_site": 0.11, "host_atoms_that_moved_over_0.3_bonds": 0, "Lowdin_charge_e": -0.12, "moment_added_to_the_cell_muB": 0.0, "atoms": ["Sb 0.00 0.00 0.00", "Zr -2.86 -0.10 0.00", "Zr 2.87 -0.05 0.00", "Zr 0.10 2.94 0.00", "Zr 0.01 -1.64 -2.53", "Zr 0.01 -1.64 2.53", "Zr 1.52 -2.80 0.00", "Zr -1.48 -2.83 0.00", "Zr -1.49 1.18 -2.61", "Zr -1.49 1.18 2.61", "Zr 1.46 1.19 -2.62", "Zr 1.46 1.20 2.62", "Zr -3.03 -1.72 2.58", "Zr -3.03 -1.72 -2.58", "Zr 3.04 -1.73 2.58", "Zr 3.04 -1.73 -2.58", "Zr -3.27 2.95 0.00", "Zr 3.47 2.96 0.00"]}, "in_the_perfect_crystal": {"nearest_atoms": "12 Zr at 3.13 Å", "ang_off_its_site": 0.0, "host_atoms_that_moved_over_0.3_bonds": 0, "Lowdin_charge_e": -0.1, "moment_added_to_the_cell_muB": 0.0, "atoms": ["Sb 0.00 0.00 0.00", "Zr -1.57 -0.90 -2.55", "Zr -1.57 -0.91 2.55", "Zr 0.00 1.81 2.55", "Zr 0.00 1.81 -2.55", "Zr 1.57 -0.91 2.55", "Zr 1.57 -0.90 -2.55", "Zr -1.59 2.70 0.00", "Zr 1.54 -2.73 0.00", "Zr -1.54 -2.73 0.00", "Zr 3.13 0.03 0.00", "Zr -3.13 0.03 0.00", "Zr 1.59 2.70 0.00", "Zr 3.22 1.86 2.59", "Zr -3.22 1.86 -2.59", "Zr 0.00 -3.72 -2.59", "Zr 3.22 1.86 -2.59", "Zr -3.22 1.86 2.59", "Zr 0.00 -3.72 2.59"]}}, "run_times": ["PBEsol relaxation of the host alone in the dipole's cell, with a search for lower electronic states, in our DFT code (648 atoms): 279 s on one H100.", "a search of a defect's sites and shapes, with the learned potential PET-MAD, 2 runs (256 to 648 atoms): 76 to 197 s each on 16 vCPUs (AMD EPYC).", "PBEsol relaxation of the defect in the dipole's cell, with a search for lower electronic states, in our DFT code, 4 runs (648 atoms): 202 to 208 s each on one H100.", "PBEsol single point of the host alone in the dipole's cell, on a finer mesh, in our DFT code (648 atoms): 116 s on one H100.", "PBEsol single point of the defect in the dipole's cell, on a finer mesh, in our DFT code (648 atoms): 139 s on one H100.", "r²SCAN single point of the defect in the dipole's cell, with a search for lower electronic states, in our DFT code (648 atoms): 439 s on one H100.", "r²SCAN single point of the host alone in the dipole's cell, with a search for lower electronic states, in our DFT code (648 atoms): 447 s on one H100.", "RPBE single point of the defect in the dipole's cell, with a search for lower electronic states, in our DFT code (648 atoms): 194 s on one H100.", "RPBE single point of the host alone in the dipole's cell, with a search for lower electronic states, in our DFT code (648 atoms): 210 s on one H100.", "PBEsol relaxation of the host alone in the perfect supercell, with a search for lower electronic states, in our DFT code (256 atoms): 39 s on one H100.", "PBEsol relaxation of the defect in the perfect supercell, with a search for lower electronic states, in our DFT code (256 atoms): 42 s on one H100.", "PBEsol single point of the host alone in the perfect supercell, on a finer mesh, in our DFT code (256 atoms): 26 s on one H100.", "PBEsol single point of the defect in the perfect supercell, on a finer mesh, in our DFT code (256 atoms): 31 s on one H100.", "r²SCAN single point of the defect in the perfect supercell, with a search for lower electronic states, in our DFT code (256 atoms): 67 s on one H100.", "r²SCAN single point of the host alone in the perfect supercell, with a search for lower electronic states, in our DFT code (256 atoms): 64 s on one H100.", "RPBE single point of the defect in the perfect supercell, with a search for lower electronic states, in our DFT code (256 atoms): 38 s on one H100.", "RPBE single point of the host alone in the perfect supercell, with a search for lower electronic states, in our DFT code (256 atoms): 40 s on one H100."]}